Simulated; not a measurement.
{"formula": "Cr2ZrO8", "space_group": "P-3m1", "property": "effective masses", "method": {"name": "r²SCAN+rVV10 without spin–orbit coupling or phonons, as the bare bands' conductivity masses, averaged over each edge's carriers at 300 K", "program": "The DFT code and BoltzTraP2 26.3.1", "known_error": "We have no test on bands as narrow as its holes', whose masses depend strongly on the functional, and whose real carriers often hop as small polarons, while in our tests the electrons' masses of 12 semiconductors were 8% off HSE06's."}, "notes": ["A carrier's mass is the harmonic mean over directions.", "The distance to the next band is the least at one k-point, among the states within 0.1 eV of the edge.", "Coordinates of k are in the reciprocal axes of the conventional cell.", "The remaining notes are on the crystal's structure and ground state.", "The gap in r²SCAN+rVV10 is typically 20 to 30% too narrow, by our tests."], "values": {"electron_mass_mₑ": 1.4, "electron_masses_by_direction_mₑ": {"in the ab plane": 1.0, "along c": 5.6}, "electron_density_of_states_mass_mₑ": 2.8, "effective_density_of_conduction_states_at_300_K_per_cm3": 1.2e+20, "conduction_bottom_at": "A", "distance_to_the_next_conduction_band_eV": 0.0, "hole_mass_mₑ": 3.6, "hole_masses_by_direction_mₑ": {"in the ab plane": 3.3, "along c": 4.7}, "hole_density_of_states_mass_mₑ": 12, "effective_density_of_valence_states_at_300_K_per_cm3": 9.8e+20, "valence_top_at": "near k = (0, 0.27, 0.16)", "distance_to_the_next_valence_band_eV": 0.0}, "structure": {"cell": {"a": 5.708, "c": 5.334}, "sites": [["Cr", "2d", "1/3", "2/3", 0.3172], ["Zr", "1a", 0, 0, 0], ["O", "2d", "1/3", "2/3", 0.6112], ["O", "6i", 0.1739, 0.8261, 0.2183]], "relaxed_in": "r²SCAN+rVV10", "starting_structure": "a guess, made by putting other elements into another crystal's structure, and relaxing or resizing it with learned potentials"}, "ground_state": {"method": "r²SCAN+rVV10", "program": "dft", "energy_above_hull_meV_per_atom": 0, "magnetic_order": "none"}, "notes_on_the_results": {"notes": ["Two bands meet at the conduction bottom."]}, "run_times": {"this_property": ["r²SCAN+rVV10 single point with band energies, 2 runs (11 atoms, 80 k-points): 5 s (bands at 1 k-point) and 7 s (bands at 62 k-points) on 4 vCPUs (AMD EPYC).", "r²SCAN+rVV10 single point with band energies, 4 runs (11 atoms, 80 k-points): from 7 s (bands at 128 k-points) to 9 s (bands at 283 k-points) on 16 vCPUs (AMD EPYC), summing to 32 s.", "BoltzTraP2, band interpolation and Boltzmann transport (11 atoms, 7 bands, 433 irreducible k-points): 11 s on 4 vCPUs (AMD EPYC).", "Together these used 10 vCPU-minutes."]}}